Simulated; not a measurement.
{"formula": "YAsOSe2", "space_group": "P4/nmm", "property": "Bader charges", "method": {"name": "r²SCAN+rVV10, with Bader's analysis of the density", "program": "our DFT code", "known_error": "In our tests on over 100 crystals, our DFT code's and VASP's mean charges of an element differed by 0.01 e in the median, and by about 0.3 e at most, in perchlorates, where our DFT code's match a calculation with all the electrons."}, "notes": ["Sites are numbered by element in the order of the structure's list, and are given only where an element's atoms differ by 0.05 e or more.", "A Bader charge is not an oxidation state: in a salt it's usually smaller, and in an alloy it also counts how the atoms share the space.", "Our own script averages the atoms' charges, and gives any maximum of the density on a bond between two like atoms of a non-metal or metalloid to those atoms."], "caution": "The crystal's structure or ground state is in some doubt; see the notes after the results.", "values": {"mean_charges_e": {"Y": 2.15, "As": 0.61, "O": -1.4, "Se": -0.67}, "charges_of_unlike_sites_e": {"Se1": -0.44, "Se2": -0.91}, "mean_basin_volumes_Å3": {"Y": 13.3, "As": 18.8, "O": 12.2, "Se": 28.8}}, "structure": {"origin_choice": 2, "cell": {"a": 3.821, "c": 13.956}, "sites": [["Y", "2c", 0.25, 0.25, 0.0819], ["As", "2c", 0.25, 0.25, 0.6376], ["O", "2a", 0.75, 0.25, 0], ["Se", "2c", 0.25, 0.25, 0.3936], ["Se", "2c", 0.25, 0.25, 0.8069]], "relaxed_in": "r²SCAN+rVV10", "starting_structure": "a guess, made by putting other elements into a structure that a learned potential had relaxed, and scaling its cell"}, "ground_state": {"method": "r²SCAN+rVV10", "program": "our DFT code", "energy_above_hull_meV_per_atom": 40, "magnetic_order": "none"}, "notes_on_the_results": {"notes": ["The remaining notes are on the crystal's structure and ground state.", "In r²SCAN+rVV10, a gap as narrow as this crystal's is often half the real one, or less."]}, "run_times": {"this_property": ["Our DFT code, r²SCAN+rVV10 single point with Bader charges (10 atoms, 196 k-points): 18 s on 4 vCPUs (AMD EPYC)."]}}